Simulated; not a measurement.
{"reaction": "Ir(C2H4)(acac) + CH3CH2I → Ir(C2H4)(C2H5)(acac)I", "what": "Oxidative addition in the gas: the metal inserts into the C–I bond of CH3CH2I.", "abbreviations": {"acac": "acetylacetonate, C5H7O2"}, "about": "One reaction of two uncharged molecules in the gas. The first is a precursor for atomic layer or chemical vapour deposition, a fragment of one or the product of its earlier exchanges, and the other a co-reactant, etchant, by-product or radical that it may meet. Such reactions run where doses overlap, and are only analogues of those on a surface. The reaction was listed by rule, so the same pair may react faster in another way, and its molecules may never have been made. Each is taken as a monomer, though some, such as BH3 and many of Al's, dimerise. Formulas show which atoms are joined, and no multiple bonds.", "method": {"program": "PySCF 2.15.1, in Gaussian basis sets with density fitting. Elements beyond Kr have scalar-relativistic core potentials, and lighter ones no relativity.", "search": "The learned potential OrbMol-v2 searched each molecule's shapes, conformers and spins. It sought the path from random guesses with the bonds half made, and by drawing the free molecules together, and followed each saddle down on both sides. Isomers of one complex are taken to interconvert freely.", "structures": "The lowest few forms of each molecule and the lowest path's saddles were relaxed in ωB97X-D3(BJ), in def2-TZVP with def2-SVP on C and H. So were that path's intermediates, and the reactants' complex and the deepest one where the potential binds them by over 34 kJ/mol, in one whole spin. That functional also gave the harmonic vibrations (by finite differences), the dipoles, the Mayer bond orders and the Hirshfeld charges, whose free atoms are spherical, spin-restricted Hartree–Fock ones.", "energies": "Single points on those structures in def2-TZVPD, with no counterpoise correction. ωB97M-V is the main method, and each molecule has the spin that is lowest in it. Open shells are unrestricted, and so is a singlet saddle, pair's complex or molecule with a partly filled d shell, where ωB97X-D3(BJ) finds that lower. Those states were tested for stability only in that functional, from which the others start. The d⁰ molecules of Cr, Ru and Os were tested too, unless a doubt says otherwise, but are taken as open shells only where all four functionals prefer that by 8 kJ/mol or more, since exact exchange favours it. Other singlet molecules are restricted and untested. r²SCAN has no exact exchange, and usually puts barriers too low. Spin–orbit coupling is left out, but for the levels of free O, OH and halogen atoms, which are from separate first-order PBE0 runs in our DFT code.", "thermal_terms": "Ideal gases at 1 bar, of rigid rotors with unscaled harmonic vibrations, each in one conformer. The entropy of modes under about 100 cm⁻¹ is damped by Grimme's formula. All the methods share these terms.", "rates": "Transition-state theory from the free reactants over each saddle, with Eckart's tunnelling. That is in series with their meeting, as hard spheres 5 Å across, and with the products' parting, by detailed balance with such a meeting (or for a single product, with its falling apart at kT/h). They're forward rates, in the limit of high pressure, with any complex in a steady state. An error of 10 kJ/mol changes one eightfold at 300 °C. The shared entropies' error can be tenfold too, and isn't in the spread."}, "known_errors": ["Against measurements on small molecules, ωB97M-V missed three of our five marks. Its reaction enthalpies are off by 7 kJ/mol on average (8%) in 27 cases with no transition metal, which passed, and by 20 (24%) in 14 with one, which missed. Its 16 rates of abstraction are off threefold on average, which passed. Its 12 other rates are off twentyfold, and their changes between like cases by 106%, which missed. The worst are its only two of transition metals: Ti(NMe2)4 with NH3 is ten million times too slow, for no known reason, and Fe(CO)4 with H2, which changes spin, 20,000 times too fast. Its 20 activation energies are off by 7 kJ/mol (42%), which missed. In that order CCSD(T), which lacks that Ti case, is off by 6%, 16%, elevenfold, eightfold and 21%. Four more cases have no calculated rate. Nearly all the rates are of silanes and germanes, and none is of Mo, W, Ru, Rh or Ir, nor of an exchange between centres, a silylation, an addition to an oxo or a transfer of O.", "In 47 random cases with a rate, most of them small, a separate search from other random starts gave one over ten times higher in 1 (2%), by 300,000 times, and over ten times lower in 2.", "DFT refines only the potential's lowest saddle for a stage, unless that fails. "], "molecules": {"Ir(C2H4)(acac)": {"spin": "singlet", "charges_e": ["Ir +0.18"], "dipole_D": 2.6, "symmetry_number": 1}, "CH3CH2I": {"spin": "singlet", "reacting_bonds": ["C–I 2.13 Å, order 1.03"], "charges_e": ["C -0.08"], "dipole_D": 1.91, "symmetry_number": 1}, "Ir(C2H4)(C2H5)(acac)I": {"spin": "singlet", "reacting_bonds": ["Ir–C 2.06 Å, order 0.99", "Ir–I 2.58 Å, order 0.91"], "charges_e": ["Ir +0.29"], "dipole_D": 6.39, "symmetry_number": 1}}, "the_parted_bond_in_the_product": "C–I 3.41 Å, order 0.04", "reaction_enthalpy_at_298_K_kJ_mol": {"ωB97M-V": -217.6, "PW6B95-D3(BJ)": -216.0, "PBE0-D3(BJ)": -222.1, "r²SCAN-D4": -235.6, "range": "19.6 kJ/mol, 9% of their mean size", "signs": "agree"}, "of_which_zero_point_kJ_mol": 7.8, "reaction_entropy_at_298_K_J_mol_K": -192.5, "ωB97M-V_reaction_free_energy_at_1_bar_kJ_mol": {"100 °C": -145.2, "200 °C": -125.4, "300 °C": -105.6, "400 °C": -86.0}, "paths": [{"whole_spin": "singlet", "tries": 208, "path": "The lowest found. A lower one may exist.", "stages": [{"saddle_between": "the reactants' complex and the product, by descents in DFT", "imaginary_mode_cm-1": "333i", "enthalpy_over_the_free_reactants_at_298_K_kJ_mol": {"ωB97M-V": -41.2, "PW6B95-D3(BJ)": -51.3, "PBE0-D3(BJ)": -54.4, "r²SCAN-D4": -64.3, "range": "23.1 kJ/mol, 44% of their mean size", "signs": "agree"}, "of_which_zero_point_kJ_mol": 0.8, "entropy_at_298_K_J_mol_K": -189.5, "parting": ["C–I 2.36 Å, order 0.74"], "forming": ["Ir–C 2.58 Å, order 0.29", "Ir–I 2.59 Å, order 0.66"], "charge_on_the_first_reactants_atoms_e": -0.16, "structure_Å": "Ir 0.00 0.00 0.00; C 0.52 1.84 -0.87; H 0.12 2.67 -0.28; H 1.58 1.92 -1.13; C -0.35 1.11 -1.73; H -1.41 1.39 -1.77; H 0.04 0.65 -2.64; C -1.11 -2.94 2.99; H -0.14 -2.99 3.51; H -1.16 -3.82 2.32; H -1.93 -3.00 3.72; C -1.16 -1.69 2.15; O -0.20 -1.58 1.31; C -2.21 -0.78 2.35; H -2.95 -1.03 3.11; C -2.40 0.43 1.65; C -3.60 1.29 1.99; H -4.21 0.87 2.80; H -3.25 2.30 2.27; H -4.22 1.41 1.09; O -1.66 0.91 0.73; C 3.69 0.51 0.55; H 3.51 1.34 -0.15; H 4.46 -0.15 0.11; H 4.08 0.94 1.48; C 2.42 -0.23 0.87; H 1.70 0.42 1.40; H 2.54 -1.16 1.44; I 1.90 -1.33 -1.15"}], "lowest_complexes_found": [{"what": "the reactants' complex", "enthalpy_over_the_free_reactants_at_298_K_kJ_mol": {"ωB97M-V": -133.5, "PW6B95-D3(BJ)": -134.0, "PBE0-D3(BJ)": -140.3, "r²SCAN-D4": -139.7, "range": "6.8 kJ/mol, 5% of their mean size", "signs": "agree"}, "entropy_at_298_K_J_mol_K": -175.7, "parting": ["C–I 2.13 Å, order 1.00"], "forming": ["Ir–C 3.58 Å, order 0.00", "Ir–I 2.54 Å, order 0.69"], "charge_on_the_first_reactants_atoms_e": -0.26}]}], "rates": {"°C": [100, 200, 300, 400], "log10_rate_constant_cm3_per_molecule_and_s": {"ωB97M-V": [-10.7, -11.7, -12.4, -12.8], "PW6B95-D3(BJ)": [-9.8, -10.6, -11.5, -12.1], "PBE0-D3(BJ)": [-9.7, -10.3, -11.2, -11.8], "r²SCAN-D4": [-9.7, -9.7, -10.4, -11.1], "range": [1.0, 2.0, 2.0, 1.7]}, "ωB97M-V_log10_chance_per_collision": [-1.0, -2.1, -2.8, -3.3], "ωB97M-V_limited_at_300_°C_by": "a saddle", "ωB97M-V_tunnelling_factor_at_the_highest_saddle": [1.0, 1.0, 1.0, 1.0]}, "doubts": ["A single product has to lose its energy in collisions, so at a reactor's low pressure the rate can be far lower, or the product may fall apart in another way.", "Only side-on paths were sought, and none by attack on the carbon's back or by radicals.", "Some of these results are doubtful; see the notes after them."], "notes_on_the_results": {"doubts": ["Its highest saddle lies below the free reactants in electronic energy, where transition-state theory overstates the rate. No barrier was sought on the way into the complex before it."]}, "run_times": ["search over shapes, conformers and spins, with the learned potential OrbMol-v2, 2 runs (8 to 21 atoms): 19 to 54 s each on 4 vCPUs (AMD EPYC, Intel Xeon).", "ωB97X-D3(BJ) relaxations and vibrations, and single points in four functionals, in PySCF (21 atoms): 8,063 s on 8 vCPUs (AMD EPYC).", "ωB97X-D3(BJ) relaxations and vibrations, and single points in four functionals, in PySCF (8 atoms): 100 s on 4 vCPUs (AMD EPYC).", "search over shapes, conformers and spins, with the learned potential OrbMol-v2 (29 atoms): 155 s on 16 vCPUs (AMD EPYC).", "ωB97X-D3(BJ) relaxations and vibrations, and single points in four functionals, in PySCF (29 atoms): 10,219 s on 16 vCPUs (AMD EPYC).", "search for a reaction's path, with the learned potential OrbMol-v2, 2 runs (29 atoms): 1,667 to 1,671 s each on 16 vCPUs (AMD EPYC).", "ωB97X-D3(BJ) saddle search and vibrations, and single points in four functionals, in PySCF (29 atoms): 8,257 s on 16 vCPUs (AMD EPYC).", "ωB97X-D3(BJ) relaxation of a complex, its vibrations, and single points in four functionals, in PySCF (29 atoms): 5,541 s on 16 vCPUs (AMD EPYC)."]}